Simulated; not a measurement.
{"property": "wetting of a surface by a metal: the energies of its first pseudomorphic layers", "metal": "Al", "substrate": "W(110)", "series": ["Whole layers on W(110), by the metal", "Whole layers of Al, by the substrate"], "slab": "The slab was cut from the bulk crystal, and its lowest 2 atoms are held. Its cell has 8 atoms.", "method": "Plane-wave PAW DFT, with a dipole correction, a 17×15 k-mesh and 0.15 eV of Gaussian smearing, from which the energies are extrapolated to none. r²SCAN+rVV10 (cutoff 450 eV) chose the structures. PBEsol (420 eV), rev-vdW-DF2 (420 eV) and RPBE (420 eV) relaxed those again wherever they give a value, with no wider search. Each of these has its own lattice constant. In the DFT code each final energy had a search for lower electronic states with collinear spins, which doesn't try every magnetic order. There is no spin–orbit, zero-point or thermal term, and no vibrations were calculated. The free atom is in each method's lowest state, which needn't be the real atom's.", "search": "Each layer has one atom in the face's smallest cell. It was relaxed from each deep hollow of the best stack so far. Each method then relaxed the best again from a shifted start with no symmetry, while the other places may be saddles. The buried layer began as the first, with its atom and the substrate's top one swapped. The face's smallest cell allows nothing with a longer period, such as a slightly denser or looser layer, a dislocation, a ripple, or an alloy or antiferromagnetic order within a layer, any of which could lie lower. The clean face is unreconstructed too, which favours wetting where the real one reconstructs.", "definitions": "A layer's energy is the best stack's with it less the best without it, for each atom, over the unstrained bulk metal. If the first is negative, a whole layer is lower than large islands on this bare surface, so the metal wets it in equilibrium. If it's positive, this pseudomorphic layer alone doesn't wet.", "known_errors": "This method missed our own mark against measurements. In r²SCAN+rVV10 the first layer's sign gave the observed growth in 29 of 35 pairs, and wrongly said 'wets' in 1 and 'does not wet' in 5, while guessing that metals alone are wetted gets 29. Most of the latter misses are cobalt's. Real growth needn't be in equilibrium, and no nitride or carbide was among those pairs. On twelve of their own faces, metals' layers, which should be zero, were within 0.04 eV of it (about 1% of their cohesive energies). The smallest cell can hold a layer that isn't stable. Growing a stack layer by layer can miss a lower one. ", "layers'_energies_over_the_bulk_metal_eV": {"layer 1": {"r²SCAN+rVV10": -0.94, "PBEsol": -0.89, "rev-vdW-DF2": -0.88, "RPBE": -0.8}, "layer 2": {"r²SCAN+rVV10": -0.19, "PBEsol": -0.16, "rev-vdW-DF2": -0.17, "RPBE": -0.17}, "layer 3": {"r²SCAN+rVV10": 0.06, "PBEsol": 0.06, "rev-vdW-DF2": 0.05, "RPBE": 0.06}}, "agreement_on_the_sign": {"layer 1": "all 4 methods agree", "layer 2": "all 4 methods agree", "layer 3": "all 4 methods agree"}, "first_layer's_change_of_the_surface_energy_J_per_m2": {"r²SCAN+rVV10": -2.14, "PBEsol": -2.02, "rev-vdW-DF2": -1.97, "RPBE": -1.78}, "first_layer's_binding_against_free_atoms_eV": {"r²SCAN+rVV10": 4.68, "PBEsol": 4.7, "rev-vdW-DF2": 4.22, "RPBE": 3.96}, "first_layer_buried_under_the_substrate's_top_layer_over_lying_on_it_eV": {"r²SCAN+rVV10": 1.13, "PBEsol": 1.06, "rev-vdW-DF2": 1.05, "RPBE": 0.97}, "free_atom's_unpaired_electrons": {"r²SCAN+rVV10": 1.0, "PBEsol": 1.0, "rev-vdW-DF2": 1.0, "RPBE": 1.0}, "bulk_metal_cohesive_energy_eV": {"r²SCAN+rVV10": 3.74, "PBEsol": 3.81, "rev-vdW-DF2": 3.35, "RPBE": 3.16}, "in_r²SCAN+rVV10": {"surface_cell_ang": [[2.738, 0.0], [1.825, 2.581]], "bulk_metal": "fcc, with a = 3.990 Å", "principal_strains_of_the_layers_percent": {"against its own fcc (111)": [12.1, -8.5], "against bcc (110) at the same volume per atom": [-0.2, -0.2]}, "clean_slab": {"work_function_eV": 4.96}, "with 1 layer": {"neighbours_beneath_from_the_first_layer_up": ["2 W at 2.75 Å and 1 W at 2.82 Å"], "Hirshfeld_moments_from_the_first_layer_up_muB": [0.0], "work_function_eV": 4.6, "atoms_ang": ["W 0.000 0.000 2.000", "W 0.913 1.291 4.236", "W -0.001 -0.001 6.475", "W 0.911 1.290 8.708", "W -0.002 0.000 10.950", "W 0.910 1.291 13.186", "W -0.004 0.001 15.417", "W 0.913 1.289 17.638", "Al 2.216 2.303 19.842"]}, "with 2 layers": {"neighbours_beneath_from_the_first_layer_up": ["2 W at 2.69 Å and 1 W at 2.87 Å", "1 Al at 2.82 Å and 2 Al at 2.85 Å"], "top_layer's_other_places_over_this_one_eV": {"1 Al at 2.70 Å and 2 Al at 2.98 Å": 0.01}, "bader_charges_from_the_first_layer_up_e": [0.55, 0.05], "Hirshfeld_moments_from_the_first_layer_up_muB": [0.0, 0.0], "work_function_eV": 4.27, "atoms_ang": ["W 0.000 0.000 2.000", "W 0.913 1.291 4.236", "W -0.001 0.000 6.475", "W 0.911 1.292 8.710", "W -0.003 0.001 10.950", "W 0.908 1.292 13.187", "W -0.006 0.002 15.417", "W 0.912 1.289 17.642", "Al 2.098 2.385 19.797", "Al 5.259 4.021 22.091"]}, "with 3 layers": {"neighbours_beneath_from_the_first_layer_up": ["2 W at 2.66 Å and 1 W at 2.98 Å", "1 Al at 2.77 Å and 2 Al at 2.84 Å", "1 Al at 2.77 Å and 2 Al at 2.84 Å"], "top_layer's_other_places_over_this_one_eV": {"1 Al at 2.78 Å and 2 Al at 2.86 Å, and straight above Al at a depth of 4.55 Å": 0.04}, "bader_charges_from_the_first_layer_up_e": [0.67, -0.03, 0.05], "Hirshfeld_moments_from_the_first_layer_up_muB": [0.0, 0.0, 0.0], "work_function_eV": 4.05, "atoms_ang": ["W 0.000 0.000 2.000", "W 0.913 1.291 4.236", "W 0.000 0.000 6.475", "W 0.912 1.291 8.710", "W 0.000 0.001 10.950", "W 0.912 1.292 13.188", "W -0.002 0.002 15.417", "W 0.916 1.290 17.642", "Al 1.958 2.488 19.774", "Al 5.076 4.152 22.039", "Al 8.204 5.815 24.308"]}, "with the buried layer": {"top_atoms_ang": ["W 0.912 1.292 13.179", "W -0.004 0.004 15.397", "Al 0.621 1.498 17.586", "W 1.870 2.550 19.705"]}}, "run_times": ["r²SCAN+rVV10 relaxation of a bulk metal in the DFT code, 2 runs (1 atoms): 7 to 9 s each on 8 vCPUs (AMD EPYC).", "r²SCAN+rVV10 relaxation of a clean slab (8 atoms): 81 s on 16 vCPUs (AMD EPYC).", "r²SCAN+rVV10 relaxation of whole layers, with the search for lower states, in the DFT code, 10 runs (9 to 11 atoms): 154 to 255 s each on 8 vCPUs (AMD EPYC).", "r²SCAN+rVV10 relaxation of whole layers from a shifted start, with no symmetry, in the DFT code, 4 runs (9 to 11 atoms): 35 to 56 s each on 8 vCPUs (AMD EPYC).", "PBEsol relaxation of a bulk metal in the DFT code, 2 runs (1 atoms): 5 to 8 s each on 8 vCPUs (AMD EPYC).", "PBEsol relaxation of a clean slab (8 atoms): 12 s on 16 vCPUs (AMD EPYC).", "PBEsol relaxation of whole layers, with the search for lower states, in the DFT code, 4 runs (9 to 11 atoms): 68 to 97 s each on 8 vCPUs (AMD EPYC).", "PBEsol relaxation of whole layers from a shifted start, with no symmetry, in the DFT code, 4 runs (9 to 11 atoms): 22 to 38 s each on 8 vCPUs (AMD EPYC).", "rev-vdW-DF2 relaxation of a bulk metal in the DFT code, 2 runs (1 atoms): 6 to 12 s each on 8 vCPUs (AMD EPYC).", "rev-vdW-DF2 relaxation of a clean slab (8 atoms): 13 s on 16 vCPUs (AMD EPYC).", "rev-vdW-DF2 relaxation of whole layers, with the search for lower states, in the DFT code, 4 runs (9 to 11 atoms): 73 to 113 s each on 8 vCPUs (AMD EPYC).", "rev-vdW-DF2 relaxation of whole layers from a shifted start, with no symmetry, in the DFT code, 4 runs (9 to 11 atoms): 27 to 40 s each on 8 vCPUs (AMD EPYC).", "RPBE relaxation of a bulk metal in the DFT code, 2 runs (1 atoms): 6 to 7 s each on 8 vCPUs (AMD EPYC).", "RPBE relaxation of a clean slab (8 atoms): 15 s on 16 vCPUs (AMD EPYC).", "RPBE relaxation of whole layers, with the search for lower states, in the DFT code, 4 runs (9 to 11 atoms): 71 to 81 s each on 8 vCPUs (AMD EPYC).", "RPBE relaxation of whole layers from a shifted start, with no symmetry, in the DFT code, 4 runs (9 to 11 atoms): 31 to 48 s each on 8 vCPUs (AMD EPYC).", "r²SCAN+rVV10 single point of a clean slab, with the search for lower states, in the DFT code (8 atoms): 69 s on 16 vCPUs (AMD EPYC).", "r²SCAN+rVV10 states of a free atom in the DFT code (1 atoms): 222 s on 8 vCPUs (AMD EPYC).", "PBEsol single point of a clean slab, with the search for lower states, in the DFT code (8 atoms): 36 s on 16 vCPUs (AMD EPYC).", "PBEsol states of a free atom in the DFT code (1 atoms): 65 s on 8 vCPUs (AMD EPYC).", "rev-vdW-DF2 single point of a clean slab, with the search for lower states, in the DFT code (8 atoms): 37 s on 16 vCPUs (AMD EPYC).", "rev-vdW-DF2 states of a free atom in the DFT code (1 atoms): 147 s on 8 vCPUs (AMD EPYC).", "RPBE single point of a clean slab, with the search for lower states, in the DFT code (8 atoms): 39 s on 16 vCPUs (AMD EPYC).", "RPBE states of a free atom in the DFT code (1 atoms): 41 s on 8 vCPUs (AMD EPYC)."]}